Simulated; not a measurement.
{"formula": "LiSr2RuN4", "space_group": "P2_1/m", "property": "orbital make-up of the electronic states", "method": {"name": "r²SCAN, with Löwdin's projections of the states", "program": "our DFT code", "known_error": "In our tests on 61 crystals, our DFT code and VASP agreed within 0.05 eV on a centre and 1 point on a share nine times in ten, but another choice of orbitals often changes a share by 10 to 60% of itself, and typically moves a centre by 0.1 eV, or by 0.3 for an early metal's d and 0.7 for a metal's p."}, "notes": ["Our DFT code projects the states on free atoms' orbitals, made orthogonal by Löwdin's method, and our own script averages over energy, so counts and shares are approximate.", "A shell's centre is the mean energy of the middle 80% of its filled states, over all its element's atoms, and its marks are the means around their 10% and 90% points. Its count includes its share of the bonds, so a formally empty shell has one too.", "What a shell has below the lowest energy that is counted, as in the 2s bands of N, O and F, is left out, so its count can be short.", "Energies are from the valence-band top, and states are counted down to −12 eV. A shell may have gaps between its marks, so its centre is a mean and needn't be a level. Weight in a distant band can pull a mark far out, and the centre too.", "The shares of the highest filled and the lowest empty state are means over any states that are degenerate with them. Those within 0.3 eV can differ, since a flatter band nearby can outweigh that state.", "The rest of the states lies in shells that aren't named, such as most elements' outer s, or in no orbital, as between the atoms. Most metals' empty p shells aren't projected on, so their neighbours' counts and shares take in part of that weight.", "The empty d shell of Sr is projected on for the shares, and not for the counts.", "The d shell of Sr is wide enough to take in part of the neighbours' states, so its weight in the filled states can be too high.", "The remaining notes are on the crystal's structure and ground state.", "r²SCAN can choose the wrong magnetic order, or give one to a crystal that really has none."], "caution": "The crystal's structure or ground state is in some doubt; see the notes after the results.", "values": {"filled_shells": {"Ru 4d": {"electrons_per_atom": 5.6, "centre_eV": -6.11, "lower_mark_eV": -6.6, "upper_mark_eV": -3.9}, "N 2p": {"electrons_per_atom": 4.3, "centre_eV": -3.58, "lower_mark_eV": -6.2, "upper_mark_eV": -1.9}}, "shares_within_0.3_eV_of_the_valence_band_top_percent": {"N 2p": 48, "Ru 4d": 35, "Sr 4d": 9, "the rest": 8}, "shares_within_0.3_eV_of_the_conduction_band_bottom_percent": {"N 2p": 51, "Ru 4d": 35, "Sr 4d": 9, "the rest": 6}, "shares_of_the_highest_filled_state_percent": {"N 2p": 51, "Ru 4d": 33, "Sr 4d": 9, "the rest": 7}, "shares_of_the_lowest_empty_state_percent": {"N 2p": 50, "Ru 4d": 34, "Sr 4d": 9, "the rest": 7}}, "structure": {"cell": {"a": 6.137, "b": 5.777, "c": 6.878, "beta": 106.54}, "sites": [["Li", "2e", 0.1925, 0.25, 0.3107], ["Sr", "2e", 0.725, 0.25, 0.4316], ["Sr", "2e", 0.7637, 0.25, 0.9415], ["Ru", "2e", 0.2226, 0.25, 0.8009], ["N", "2e", 0.3813, 0.25, 0.0646], ["N", "2e", 0.3954, 0.25, 0.6247], ["N", "4f", 0.0297, 0.0055, 0.7491]], "relaxed_in": "r²SCAN", "starting_structure": "a guess, made by putting other elements into another crystal's structure, and relaxing or resizing it with learned potentials"}, "ground_state": {"method": "r²SCAN", "program": "our DFT code", "energy_above_hull_meV_per_atom": 0, "magnetic_order": "antiferromagnetic"}, "notes_on_the_results": {"notes": ["The remaining notes are on the crystal's structure and ground state.", "Calculated moments can open a gap as narrow as this crystal's in one that is really a metal, as r²SCAN's do in TaSe₂, though a real gap may also be wider.", "The ground state leaves out spin–orbit coupling, which is strong on Ru, and can change or remove the moments, and with them the order and any gap."]}, "run_times": {"this_property": ["Our DFT code, r²SCAN single point with density of states, 2 runs (32 atoms, 75 k-points, 450-point k-mesh for the density of states, spin-polarised): 2.3 to 2.7 min each on 16 vCPUs (Intel Xeon).", "Of these, the runs added for the analysis of the shells (methods run: r²SCAN) used 37 vCPU-minutes.", "Of these, the runs added for the analysis of the band edges (methods run: r²SCAN) used 43 vCPU-minutes.", "A calculation may also rest on runs that weren't added for it."]}}